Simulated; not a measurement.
{"material": "P-3m1 La₂O₃(0001) on P2₁/c La₂SiO₅(100)", "family": "junctions of semiconductors and insulators", "design": {"substrate": "La2SiO5", "film": "La2O3", "fit": 1}, "method": "One abrupt interface between two stoichiometric slabs in vacuum, at 0 K, with the film strained to the substrate. Indices are on the axes of each space group's standard setting. Each crystal was relaxed beforehand in r²SCAN+rVV10 in VASP. The learned potential PET-MAD ranked its faces and endings, and with D3 chose the arrangement, and but for magnetic metals and some other magnets set the film's thinning and inner displacements and each slab's far face, which DFT holds as they are. r²SCAN+rVV10 in our DFT code (PAW, 480 eV, dipole correction) relaxed up to 6 Å on each side of the interface, and the same atoms of each slab alone, for up to three pairs of endings. The values are those of the pair with the highest work of separation less the cost of its two cuts, which is the potential's less what the bare slabs gain in DFT. Band edges are those of the unstrained bulk crystals in HSE06, plus any spin–orbit shift from r²SCAN in VASP, lined up by the atoms' potentials in each slab's middle, and followed to the interface along any field there.", "check_against_measurements": {"summary": "The valence offsets were compared with published measurements on 103 pairs, whatever face was measured, and the conduction offsets on 40, many of them derived from measured gaps. They were 0.91 and 0.93 eV off (root mean square). Half of the valence offsets were within 0.38 eV, but 19 missed by over 1 eV, and the worst by 3.9 eV. Sorted afterwards, those with a face that is said to be made neutral by a partly filled plane, or with a warning of a field, did no better than predicting no change, and those with a gap of over 6 eV were about 1.2 eV off. The work and the dipole are unchecked. About a fifth of the library was added after this comparison: most of its magnets, ordered alloys and semimetals, every crystal of over 24 atoms, and those with Pr, Nd or a noble gas.", "properties": {"valence offset": {"bar": "missed, with a mean error in a change of 0.92 eV, against a bar of 0.35 and 1.76 for predicting no change", "least_change_taken_as_resolved": "0.95 eV"}, "conduction offset": {"bar": "missed, with a mean error in a change of 0.70 eV, against a bar of 0.35 and 1.42 for predicting no change", "least_change_taken_as_resolved": "0.95 eV"}}}, "warnings": ["Only those faces of La₂SiO₅ that have small cells were tried, so it may have one of lower energy.", "Nothing tests how far the two crystals would react in time, or whether this interface could be grown. Other faces, endings or oxygen contents can give very different values."], "substrate": {"formula": "La2SiO5", "space_group": "P2_1/c", "lattice_lengths_A": [9.279, 7.502, 7.012], "face": "(100)", "cells_in_the_ending": 1, "outer_planes_before_relaxing": "La₂O₂, O₂ at 0.4 Å, Si₂O₂ at 1.0 Å, O₄ at 2.6 Å", "on_the_relaxed_bare_face": "each element's outermost atom lies at a depth of 0.0 Å for O, 0.1 Å for La and 0.6 Å for Si", "hse06_gap_eV": 6.24, "r2scan_rvv10_gap_without_spin_orbit_coupling_eV": 5.07, "spin_orbit_coupling_included": true, "bare_ionisation_energy_eV": 6.05, "bare_electron_affinity_eV": -0.2}, "film": {"formula": "La2O3", "space_group": "P-3m1", "lattice_lengths_A": [3.924, 3.924, 6.077], "face": "(0001)", "cells_in_the_ending": 1, "outer_planes_before_relaxing": "O, La at 0.7 Å, O at 2.1 Å", "on_the_relaxed_bare_face": "each element's outermost atom lies at a depth of 0.0 Å for O and 0.7 Å for La", "note": "The lattice lengths are the unstrained crystal's, and the bare levels the strained film's.", "hse06_gap_eV": 5.27, "r2scan_rvv10_gap_without_spin_orbit_coupling_eV": 4.18, "spin_orbit_coupling_included": true, "bare_ionisation_energy_eV": 6.39, "bare_electron_affinity_eV": 1.12}, "fit": "4 cells of La₂O₃(0001) on 1 of La₂SiO₅(100), with [1-100] along [001], in 52.6 Å² and 156 atoms; the film is strained by +3.2% and −4.4% in the plane and +1.3% along its normal", "values": {"valence_offset_eV": 0.73, "conduction_offset_eV": -0.23, "work_of_separation_J_per_m2": 1.08, "shortest_distance_across_A": 2.34, "interface_dipole_eV": 1.08, "alignment": "straddling (type I), with the lower conduction edge in La₂O₃ and the higher valence edge in La₂O₃"}, "standard_errors": {}, "definitions": {"valence_offset_eV": "The film's valence edge less the substrate's.", "conduction_offset_eV": "The film's conduction edge less the substrate's.", "work_of_separation_J_per_m2": "The energy to part the interface into two relaxed slabs, with the film still strained.", "shortest_distance_across_A": "The shortest distance between an atom of the substrate and one of the film.", "interface_dipole_eV": "How far joining raises the film's levels against the substrate's, from where a common vacuum level puts them."}, "search": ["the learned potential PET-MAD, with D3's dispersion, relaxed 32 placings, and has a work of separation of 1.16 J/m² for this one", "La₂SiO₅ ends, before relaxing and in one cell of its face, in La₂O₂, O₂ at 0.4 Å, Si₂O₂ at 1.0 Å, O₄ at 2.6 Å", "La₂O₃ ends, before relaxing and in one cell of its face, in O, La at 0.7 Å, O at 2.1 Å"], "other_endings": [], "bonding": "shortest distance across 2.34 Å (O–La, the film's atom first); contacts within 1.17 times their covalent radii and 0.7 Å of both atoms' shortest: O–La 3.8 per nm² at 2.34–2.35 Å, La–O 5.7 per nm² at 2.56–2.80 Å", "structure": {"cell_A": [[7.012, 0.0, 0.0], [0.0, 7.502, 0.0], [0.0, 0.0, 57.6]], "symbols": "O O La La O O Si Si O O O O O O La La La La O O O O O O Si Si O O La La O O O O La La O O Si Si O O O O O O La La La La O O O O O O Si Si O O La La O O O O La La O O Si Si O O O O O O La La La La O O O O O O Si Si O O La La O O O La O La O O La O La O O La O La O O La O La O O La O La O O La O La O O La O La O O La O La O O La O La O O La O La O O La O La O O La O La O", "substrate_atoms": 96, "positions_from_the_learned_potential_A": [[3.19, 2.06, 7.21], [6.69, 1.68, 7.22], [3.08, 4.42, 7.19], [6.58, 6.83, 7.19], [5.38, 4.18, 7.17], [1.88, 7.06, 7.17], [3.0, 0.57, 7.8], [6.5, 3.17, 7.81], [0.81, 4.18, 7.84], [4.32, 7.07, 7.84], [2.75, 0.82, 9.44], [6.26, 2.93, 9.45], [3.13, 4.63, 9.44], [6.64, 6.61, 9.44], [0.79, 4.69, 10.32], [4.3, 6.56, 10.32], [4.02, 2.74, 10.57], [0.52, 1.01, 10.57], [1.76, 2.82, 11.45], [5.26, 0.93, 11.45], [2.02, 6.49, 11.52], [5.53, 4.76, 11.52], [4.12, 3.22, 13.03], [0.61, 0.53, 13.03], [1.83, 6.92, 13.08], [5.33, 4.34, 13.08], [6.6, 3.47, 13.66], [3.09, 0.28, 13.66], [1.92, 2.6, 13.88], [5.43, 1.15, 13.88], [1.59, 5.65, 14.04], [5.09, 5.61, 14.04], [0.29, 1.86, 15.67], [3.79, 1.89, 15.67], [6.96, 4.91, 15.83], [3.46, 6.35, 15.83], [2.29, 4.03, 16.05], [5.79, 7.22, 16.05], [0.05, 0.58, 16.63], [3.55, 3.17, 16.63], [4.77, 4.28, 16.68], [1.26, 6.97, 16.68], [6.86, 0.99, 18.2], [3.36, 2.76, 18.2], [0.12, 4.7, 18.26], [3.62, 6.55, 18.26], [4.86, 4.69, 19.15], [1.36, 6.57, 19.15], [1.06, 2.82, 19.35], [4.57, 0.94, 19.35], [5.81, 2.8, 20.25], [2.3, 0.95, 20.25], [6.07, 6.51, 20.3], [2.57, 4.74, 20.3], [1.16, 3.22, 21.83], [4.66, 0.53, 21.83], [5.88, 6.92, 21.88], [2.37, 4.34, 21.88], [3.64, 3.47, 22.46], [0.13, 0.28, 22.46], [5.97, 2.6, 22.67], [2.47, 1.15, 22.67], [5.64, 5.65, 22.83], [2.13, 5.61, 22.83], [4.34, 1.86, 24.46], [0.83, 1.89, 24.46], [4.0, 4.91, 24.62], [0.5, 6.35, 24.62], [6.34, 4.03, 24.84], [2.83, 7.22, 24.84], [4.1, 0.58, 25.42], [0.59, 3.17, 25.42], [1.8, 4.28, 25.47], [5.31, 6.97, 25.47], [3.87, 0.98, 26.99], [0.42, 2.75, 26.97], [4.13, 4.78, 27.07], [0.65, 6.58, 27.08], [1.87, 4.76, 27.89], [5.4, 6.53, 28.07], [5.1, 2.85, 28.06], [1.62, 0.94, 28.22], [2.77, 2.86, 28.95], [6.3, 1.03, 28.92], [3.17, 6.75, 29.44], [6.71, 4.49, 28.99], [5.05, 3.43, 30.64], [1.54, 0.61, 30.86], [2.87, 7.13, 31.04], [6.31, 4.5, 30.61], [0.44, 3.73, 31.48], [3.88, 0.74, 31.78], [2.74, 3.15, 31.28], [6.2, 0.92, 31.23], [2.8, 5.77, 31.92], [5.94, 6.07, 30.78], [6.89, 7.21, 50.43], [5.63, 1.59, 49.8], [4.69, 7.21, 48.22], [0.13, 7.21, 46.71], [5.89, 1.58, 46.03], [0.15, 7.21, 44.26], [5.91, 1.58, 43.59], [4.8, 7.21, 42.07], [0.19, 7.21, 40.55], [5.95, 1.58, 39.88], [0.25, 7.19, 38.14], [6.04, 1.59, 37.45], [5.44, 7.29, 35.83], [0.43, 7.16, 34.57], [6.29, 1.49, 33.49], [6.89, 3.46, 50.43], [5.63, 5.34, 49.8], [4.69, 3.46, 48.22], [0.13, 3.46, 46.71], [5.89, 5.33, 46.03], [0.15, 3.46, 44.26], [5.91, 5.33, 43.59], [4.8, 3.46, 42.07], [0.19, 3.46, 40.55], [5.95, 5.33, 39.88], [0.19, 3.49, 38.2], [6.0, 5.33, 37.42], [5.09, 3.42, 35.64], [0.35, 3.51, 34.27], [6.19, 5.43, 33.64], [3.38, 1.58, 50.43], [2.13, 3.46, 49.8], [1.18, 1.59, 48.22], [3.64, 1.58, 46.71], [2.39, 3.46, 46.03], [3.66, 1.58, 44.26], [2.41, 3.46, 43.59], [1.29, 1.58, 42.07], [3.7, 1.58, 40.55], [2.44, 3.46, 39.88], [3.69, 1.57, 37.97], [2.35, 3.46, 37.41], [1.1, 1.75, 36.0], [4.11, 1.52, 34.44], [2.77, 3.28, 33.61], [3.38, 5.34, 50.43], [2.13, 7.21, 49.8], [1.18, 5.34, 48.22], [3.64, 5.33, 46.71], [2.39, 7.21, 46.03], [3.66, 5.33, 44.26], [2.41, 7.21, 43.59], [1.29, 5.33, 42.07], [3.7, 5.33, 40.55], [2.44, 7.21, 39.88], [3.69, 5.33, 37.99], [2.44, 7.2, 37.39], [1.11, 5.14, 35.95], [4.0, 5.34, 34.14], [2.79, 7.18, 34.81]], "relaxed_positions_A": [[3.19, 2.06, 7.21], [6.69, 1.68, 7.22], [3.08, 4.42, 7.19], [6.58, 6.83, 7.19], [5.38, 4.18, 7.17], [1.88, 7.06, 7.17], [3.0, 0.57, 7.8], [6.5, 3.17, 7.81], [0.81, 4.18, 7.84], [4.32, 7.07, 7.84], [2.75, 0.82, 9.44], [6.26, 2.93, 9.45], [3.13, 4.63, 9.44], [6.64, 6.61, 9.44], [0.79, 4.69, 10.32], [4.3, 6.56, 10.32], [4.02, 2.74, 10.57], [0.52, 1.01, 10.57], [1.76, 2.82, 11.45], [5.26, 0.93, 11.45], [2.02, 6.49, 11.52], [5.53, 4.76, 11.52], [4.12, 3.22, 13.03], [0.61, 0.53, 13.03], [1.83, 6.92, 13.08], [5.33, 4.34, 13.08], [6.6, 3.47, 13.66], [3.09, 0.28, 13.66], [1.92, 2.6, 13.88], [5.43, 1.15, 13.88], [1.59, 5.65, 14.04], [5.09, 5.61, 14.04], [0.29, 1.86, 15.67], [3.79, 1.89, 15.67], [6.96, 4.91, 15.83], [3.46, 6.35, 15.83], [2.29, 4.03, 16.05], [5.79, 7.22, 16.05], [0.05, 0.58, 16.63], [3.55, 3.17, 16.63], [4.77, 4.28, 16.68], [1.26, 6.97, 16.68], [6.86, 0.99, 18.2], [3.36, 2.76, 18.2], [0.12, 4.7, 18.26], [3.62, 6.55, 18.26], [4.86, 4.69, 19.15], [1.36, 6.57, 19.15], [1.06, 2.82, 19.35], [4.57, 0.94, 19.35], [5.81, 2.8, 20.25], [2.3, 0.95, 20.25], [6.07, 6.51, 20.3], [2.57, 4.74, 20.3], [1.16, 3.22, 21.83], [4.66, 0.53, 21.83], [5.88, 6.92, 21.88], [2.37, 4.34, 21.88], [3.64, 3.47, 22.46], [0.13, 0.28, 22.46], [5.97, 2.6, 22.67], [2.47, 1.15, 22.67], [5.64, 5.65, 22.83], [2.13, 5.61, 22.83], [4.34, 1.86, 24.46], [0.83, 1.89, 24.46], [4.0, 4.91, 24.62], [0.5, 6.35, 24.62], [6.34, 4.03, 24.84], [2.83, 7.22, 24.84], [4.1, 0.58, 25.42], [0.59, 3.17, 25.42], [1.8, 4.28, 25.47], [5.31, 6.97, 25.47], [3.87, 0.97, 27.0], [0.42, 2.75, 26.98], [4.13, 4.78, 27.07], [0.65, 6.59, 27.09], [1.87, 4.75, 27.88], [5.4, 6.54, 28.07], [5.1, 2.85, 28.06], [1.62, 0.94, 28.23], [2.78, 2.87, 28.96], [6.3, 1.03, 28.92], [3.17, 6.75, 29.43], [6.7, 4.5, 28.99], [5.04, 3.43, 30.64], [1.54, 0.61, 30.88], [2.87, 7.12, 31.04], [6.3, 4.51, 30.61], [0.44, 3.73, 31.49], [3.88, 0.73, 31.79], [2.74, 3.17, 31.29], [6.2, 0.93, 31.24], [2.8, 5.75, 31.91], [5.93, 6.08, 30.79], [6.9, 7.21, 50.45], [5.64, 1.59, 49.81], [4.7, 7.21, 48.24], [0.14, 7.21, 46.72], [5.9, 1.58, 46.04], [0.16, 7.21, 44.27], [5.92, 1.58, 43.61], [4.81, 7.21, 42.09], [0.2, 7.21, 40.57], [5.96, 1.58, 39.9], [0.26, 7.19, 38.14], [6.06, 1.59, 37.46], [5.39, 7.28, 35.86], [0.42, 7.16, 34.59], [6.28, 1.49, 33.52], [6.9, 3.46, 50.45], [5.64, 5.34, 49.81], [4.7, 3.46, 48.24], [0.14, 3.46, 46.72], [5.9, 5.33, 46.04], [0.16, 3.46, 44.27], [5.92, 5.33, 43.61], [4.81, 3.46, 42.09], [0.2, 3.46, 40.57], [5.96, 5.33, 39.9], [0.21, 3.48, 38.21], [6.01, 5.32, 37.42], [5.08, 3.42, 35.68], [0.34, 3.51, 34.27], [6.18, 5.43, 33.67], [3.39, 1.58, 50.45], [2.14, 3.46, 49.81], [1.19, 1.59, 48.24], [3.65, 1.58, 46.72], [2.4, 3.46, 46.04], [3.67, 1.58, 44.27], [2.42, 3.46, 43.61], [1.3, 1.58, 42.09], [3.71, 1.58, 40.57], [2.45, 3.46, 39.9], [3.71, 1.57, 37.98], [2.37, 3.46, 37.41], [1.14, 1.75, 36.0], [4.09, 1.52, 34.46], [2.76, 3.29, 33.63], [3.39, 5.33, 50.45], [2.14, 7.21, 49.81], [1.19, 5.34, 48.24], [3.65, 5.33, 46.72], [2.4, 7.21, 46.04], [3.67, 5.33, 44.27], [2.42, 7.21, 43.61], [1.3, 5.33, 42.09], [3.71, 5.33, 40.57], [2.45, 7.21, 39.9], [3.7, 5.34, 38.01], [2.47, 7.2, 37.4], [1.14, 5.13, 35.95], [3.99, 5.34, 34.14], [2.78, 7.18, 34.78]], "largest_force_eV_per_A": 0.052}, "run_times": ["structure search with the learned potential PET-MAD and D3 (156 atoms): 425 s on 16 vCPUs (AMD EPYC).", "r²SCAN+rVV10 potentials and edges of a bulk crystal in our DFT code, 2 runs (5 to 32 atoms): 6 to 19 s each on 16 vCPUs (AMD EPYC, Intel Xeon).", "HSE06 band edges of a bulk crystal in our DFT code (32 atoms): 12 s on 60 vCPUs (AMD EPYC).", "HSE06 band edges of a bulk crystal in our DFT code (5 atoms): 7 s on 16 vCPUs (AMD EPYC).", "r²SCAN+rVV10 relaxation of a slab in our DFT code, 3 runs (60 to 156 atoms): 50 to 140 s each on 16 vCPUs (AMD EPYC, Intel Xeon).", "r²SCAN+rVV10 single point of a slab in our DFT code, 3 runs (60 to 156 atoms): 61 to 278 s each on 16 vCPUs (AMD EPYC, Intel Xeon)."]}